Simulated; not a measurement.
{"material": "Pm-3m RbCaF₃(100) on I4/mmm Li₂CN₂(213)", "family": "junctions of semiconductors and insulators", "design": {"substrate": "Li2CN2", "film": "RbCaF3", "fit": 1}, "method": "One abrupt interface between two stoichiometric slabs in vacuum, at 0 K, with the film strained to the substrate. Indices are on the axes of each space group's standard setting. Each crystal was relaxed beforehand in r²SCAN+rVV10 in VASP. The learned potential PET-MAD ranked its faces and endings, and with D3 chose the arrangement, and but for magnetic metals and some other magnets set the film's thinning and inner displacements and each slab's far face, which DFT holds as they are. r²SCAN+rVV10 in our DFT code (PAW, 480 eV, dipole correction) relaxed up to 6 Å on each side of the interface, and the same atoms of each slab alone, for up to three pairs of endings. The values are those of the pair with the highest work of separation less the cost of its two cuts, which is the potential's less what the bare slabs gain in DFT. Band edges are those of the unstrained bulk crystals in HSE06, plus any spin–orbit shift from r²SCAN in VASP, lined up by the atoms' potentials in each slab's middle, and followed to the interface along any field there.", "check_against_measurements": {"summary": "The valence offsets were compared with published measurements on 103 pairs, whatever face was measured, and the conduction offsets on 40, many of them derived from measured gaps. They were 0.91 and 0.93 eV off (root mean square). Half of the valence offsets were within 0.38 eV, but 19 missed by over 1 eV, and the worst by 3.9 eV. Sorted afterwards, those with a face that is said to be made neutral by a partly filled plane, or with a warning of a field, did no better than predicting no change, and those with a gap of over 6 eV were about 1.2 eV off. The work and the dipole are unchecked. About a fifth of the library was added after this comparison: most of its magnets, ordered alloys and semimetals, every crystal of over 24 atoms, and those with Pr, Nd or a noble gas.", "properties": {"valence offset": {"bar": "missed, with a mean error in a change of 0.92 eV, against a bar of 0.35 and 1.76 for predicting no change", "least_change_taken_as_resolved": "0.95 eV"}, "conduction offset": {"bar": "missed, with a mean error in a change of 0.70 eV, against a bar of 0.35 and 1.42 for predicting no change", "least_change_taken_as_resolved": "0.95 eV"}}}, "known_limit": "Our DFT code often warns that a k-mesh, which is shifted off Γ, lacks the crystal's symmetry. For 107 bulk crystals with that warning, the HSE06 gaps were within 0.1 eV of VASP's. Its effect on the slabs is untested.", "warnings": ["Nothing tests how far the two crystals would react in time, or whether this interface could be grown. Other faces, endings or oxygen contents can give very different values."], "caution": "Some of these results are doubtful; see the notes after them.", "substrate": {"formula": "Li2CN2", "space_group": "I4/mmm", "lattice_lengths_A": [3.635, 3.635, 8.727], "face": "(213)", "cells_in_the_ending": 1, "outer_planes_before_relaxing": "LiN, C at 0.6 Å, LiN at 1.1 Å, LiN at 1.5 Å", "on_the_relaxed_bare_face": "each element's outermost atom lies at a depth of 0.0 Å for N, 0.2 Å for Li and 0.5 Å for C", "hse06_gap_eV": 4.92, "r2scan_rvv10_gap_without_spin_orbit_coupling_eV": 3.94, "spin_orbit_coupling_included": false, "bare_ionisation_energy_eV": 6.06, "bare_electron_affinity_eV": 1.14}, "film": {"formula": "RbCaF3", "space_group": "Pm-3m", "lattice_lengths_A": [4.438, 4.438, 4.438], "face": "(100)", "cells_in_the_ending": 1, "outer_planes_before_relaxing": "CaF₂, RbF at 2.2 Å", "on_the_relaxed_bare_face": "each element's outermost atom lies at a depth of 0.0 Å for F, 0.1 Å for Ca and 2.2 Å for Rb", "note": "The lattice lengths are the unstrained crystal's, and the bare levels the strained film's.", "hse06_gap_eV": 8.72, "r2scan_rvv10_gap_without_spin_orbit_coupling_eV": 7.38, "spin_orbit_coupling_included": true, "bare_ionisation_energy_eV": 8.19, "bare_electron_affinity_eV": -0.53}, "fit": "4 cells of RbCaF₃(100) on 2 of Li₂CN₂(213), with [001] along [3-3-1], in 81.3 Å² and 230 atoms; the film is strained by +3.5% and −0.3% in the plane and −0.3% along its normal", "values": {"valence_offset_eV": -4.21, "conduction_offset_eV": -0.41, "work_of_separation_J_per_m2": 0.62, "shortest_distance_across_A": 1.86, "interface_dipole_eV": -2.07, "alignment": "staggered (type II), with the lower conduction edge in RbCaF₃ and the higher valence edge in Li₂CN₂"}, "standard_errors": {}, "definitions": {"valence_offset_eV": "The film's valence edge less the substrate's.", "conduction_offset_eV": "The film's conduction edge less the substrate's.", "work_of_separation_J_per_m2": "The energy to part the interface into two relaxed slabs, with the film still strained.", "shortest_distance_across_A": "The shortest distance between an atom of the substrate and one of the film.", "interface_dipole_eV": "How far joining raises the film's levels against the substrate's, from where a common vacuum level puts them."}, "search": ["the learned potential PET-MAD, with D3's dispersion, relaxed 32 placings of 2 pairs of endings, and has a work of separation of 0.72 J/m² for this one", "Li₂CN₂ ends, before relaxing and in one cell of its face, in LiN, C at 0.6 Å, LiN at 1.1 Å, LiN at 1.5 Å", "RbCaF₃ ends, before relaxing and in one cell of its face, in CaF₂, RbF at 2.2 Å"], "other_endings": ["in the same DFT with RbCaF₃ ending in RbF, CaF₂ at 2.2 Å, which ranks 0.14 J/m² behind: valence offset −3.55 eV, conduction offset +0.25 eV, dipole −1.02 eV and work of separation 0.48 J/m², with a bare ionisation energy of 8.59 eV for RbCaF₃ and F–Li nearest across (its joined cell's furthest atom, of F, moved 0.72 Å)"], "bonding": "shortest distance across 1.86 Å (F–Li, the film's atom first); contacts within 1.17 times their covalent radii and 0.7 Å of both atoms' shortest: F–Li 6.2 per nm² at 1.86–1.96 Å, Ca–N 3.7 per nm² at 2.41–2.62 Å, Ca–C 1.2 per nm² at 2.65 Å", "structure": {"cell_A": [[-3.759, 8.023, 0.0], [-10.128, 0.0, 0.0], [0.0, 0.0, 53.76]], "symbols": "N Li C Li N N Li C Li N N Li C Li N N Li C Li N N Li C Li N N Li C Li N N Li C Li N N Li C Li N N Li C Li N N Li C Li N N Li C Li N N Li C Li N N Li C Li N N Li C Li N N Li C Li N N Li C Li N N Li C Li N N Li C Li N N Li C Li N N Li C Li N N Li C Li N N Li C Li N N Li C Li N N Li C Li N N Li C Li N N Li C Li N Rb F Ca F F Rb F Ca F F Rb F Ca F F Rb F Ca F F Rb F Ca F F Rb F Ca F F Rb F Ca F F Rb F Ca F F Rb F Ca F F Rb F Ca F F Rb F Ca F F Rb F Ca F F Rb F Ca F F Rb F Ca F F Rb F Ca F F Rb F Ca F F Rb F Ca F F Rb F Ca F F Rb F Ca F F Rb F Ca F F", "substrate_atoms": 130, "positions_from_the_learned_potential_A": [[-3.05, 3.15, 7.22], [-11.77, 4.47, 7.37], [-4.13, 3.24, 7.74], [-1.7, 2.14, 8.11], [-10.31, 3.35, 8.28], [-11.87, 6.06, 8.57], [-10.49, 7.34, 8.93], [-12.94, 6.22, 9.13], [-10.41, 4.95, 9.47], [-3.89, 6.39, 9.71], [-1.72, 1.08, 9.85], [-10.35, 2.51, 10.12], [-2.77, 1.26, 10.47], [-0.23, 0.03, 10.86], [-3.8, 1.43, 11.09], [-10.53, 4.14, 11.36], [-4.0, 5.58, 11.58], [-11.59, 4.34, 11.95], [-3.98, 3.11, 12.28], [-2.52, 4.53, 12.53], [-9.22, 7.26, 12.75], [-3.99, 0.65, 12.99], [-10.28, 7.44, 13.35], [-12.82, 6.2, 13.7], [-11.34, 7.61, 13.95], [-4.16, 2.32, 14.17], [-2.69, 3.73, 14.41], [-10.28, 2.5, 14.77], [-2.69, 1.26, 15.12], [-11.34, 2.67, 15.37], [-2.85, 5.41, 15.59], [-11.51, 6.81, 15.83], [-3.91, 5.58, 16.19], [-11.51, 4.34, 16.54], [-10.04, 5.75, 16.79], [-2.85, 0.46, 17.0], [-1.38, 1.87, 17.25], [-3.91, 0.64, 17.61], [-10.21, 7.42, 17.96], [-10.04, 0.81, 18.21], [-11.68, 3.55, 18.42], [-10.21, 4.95, 18.67], [-2.61, 3.72, 19.02], [-10.21, 2.48, 19.38], [-3.67, 3.89, 19.62], [-10.32, 6.62, 19.81], [-0.14, 0.02, 20.08], [-11.41, 6.8, 20.34], [-3.83, 5.57, 20.76], [-12.5, 6.97, 20.87], [-10.38, 1.7, 21.28], [-3.8, 3.09, 21.49], [-1.32, 1.86, 21.88], [-3.8, 0.6, 22.26], [-2.38, 2.02, 22.46], [-3.85, 4.76, 22.59], [-12.47, 6.04, 22.79], [-10.12, 4.83, 23.48], [-2.64, 3.66, 23.71], [-11.17, 4.89, 24.11], [-12.56, 7.74, 23.77], [-2.55, 1.3, 24.45], [-8.73, 7.93, 24.59], [-11.38, 6.71, 25.12], [-0.88, 0.36, 24.59], [-8.11, 3.15, 7.22], [-6.7, 4.47, 7.37], [-9.2, 3.24, 7.74], [-6.77, 2.14, 8.11], [-5.25, 3.35, 8.28], [-6.81, 6.06, 8.57], [-5.43, 7.34, 8.93], [-7.87, 6.22, 9.13], [-5.34, 4.95, 9.47], [-8.95, 6.39, 9.71], [-6.79, 1.08, 9.85], [-5.29, 2.51, 10.12], [-7.83, 1.26, 10.47], [-5.29, 0.03, 10.86], [-8.87, 1.43, 11.09], [-5.46, 4.14, 11.36], [-9.07, 5.58, 11.58], [-6.52, 4.34, 11.95], [-9.05, 3.11, 12.28], [-7.58, 4.53, 12.53], [-4.16, 7.26, 12.75], [-9.06, 0.65, 12.99], [-5.22, 7.44, 13.35], [-7.75, 6.2, 13.7], [-6.28, 7.61, 13.95], [-9.22, 2.32, 14.17], [-7.75, 3.73, 14.41], [-5.22, 2.5, 14.77], [-7.75, 1.26, 15.12], [-6.28, 2.67, 15.37], [-7.92, 5.41, 15.59], [-6.45, 6.81, 15.83], [-8.98, 5.58, 16.19], [-6.45, 4.34, 16.54], [-4.97, 5.75, 16.79], [-7.92, 0.46, 17.0], [-6.45, 1.87, 17.25], [-8.98, 0.64, 17.61], [-5.14, 7.42, 17.96], [-4.97, 0.81, 18.21], [-6.61, 3.55, 18.42], [-5.14, 4.95, 18.67], [-7.67, 3.72, 19.02], [-5.14, 2.48, 19.38], [-8.73, 3.89, 19.62], [-5.35, 6.62, 19.83], [-5.14, 0.02, 20.11], [-6.39, 6.8, 20.45], [-8.93, 5.57, 20.86], [-7.45, 6.97, 21.05], [-5.29, 1.69, 21.28], [-8.91, 3.15, 21.6], [-6.33, 1.94, 21.87], [-8.81, 0.64, 21.99], [-7.38, 2.18, 22.47], [-9.08, 4.79, 22.83], [-7.54, 6.13, 22.91], [-4.94, 4.98, 23.12], [-7.37, 3.81, 23.93], [-6.01, 5.2, 23.65], [-7.58, 7.67, 24.26], [-7.45, 1.01, 23.99], [-9.93, 0.04, 24.14], [-5.78, 6.81, 24.77], [-6.11, 0.15, 24.95], [-8.92, 3.0, 46.29], [-11.92, 4.01, 46.54], [-11.93, 4.0, 44.35], [-9.86, 5.0, 44.31], [-10.99, 2.0, 44.31], [-8.93, 3.0, 42.09], [-11.92, 4.01, 42.13], [-11.93, 4.01, 39.93], [-9.86, 5.01, 39.93], [-10.99, 2.0, 39.93], [-8.92, 3.0, 37.71], [-11.93, 4.01, 37.71], [-11.93, 4.01, 35.5], [-9.86, 5.01, 35.5], [-10.99, 2.0, 35.5], [-8.92, 3.0, 33.29], [-11.93, 4.01, 33.29], [-11.93, 4.01, 31.08], [-9.86, 5.01, 31.08], [-10.99, 2.0, 31.08], [-8.92, 3.05, 28.97], [-2.02, 4.12, 28.79], [-11.7, 4.03, 26.55], [-9.81, 5.11, 26.96], [-10.97, 2.03, 27.21], [-10.8, 7.01, 46.29], [-13.8, 8.02, 46.54], [-13.81, 8.02, 44.35], [-7.98, 0.99, 44.31], [-12.87, 6.01, 44.31], [-10.81, 7.01, 42.09], [-13.8, 8.02, 42.13], [-13.8, 8.02, 39.93], [-7.98, 1.0, 39.93], [-12.87, 6.01, 39.93], [-10.8, 7.02, 37.71], [-13.8, 8.02, 37.71], [-13.8, 8.02, 35.5], [-7.98, 1.0, 35.5], [-12.87, 6.01, 35.5], [-10.8, 7.02, 33.29], [-13.8, 8.02, 33.29], [-13.8, 8.02, 31.08], [-7.98, 1.0, 31.08], [-12.87, 6.01, 31.08], [-10.9, 6.88, 28.96], [-3.86, 7.72, 28.93], [-10.11, 0.01, 26.81], [-8.07, 0.94, 27.18], [-12.55, 6.17, 26.51], [-4.79, 5.01, 46.29], [-7.8, 6.02, 46.54], [-7.8, 6.01, 44.35], [-5.74, 7.01, 44.31], [-6.87, 4.0, 44.31], [-4.8, 5.01, 42.09], [-7.79, 6.02, 42.13], [-7.8, 6.01, 39.93], [-5.74, 7.02, 39.93], [-6.86, 4.01, 39.93], [-4.8, 5.01, 37.71], [-7.8, 6.01, 37.71], [-7.8, 6.01, 35.5], [-5.74, 7.02, 35.5], [-6.86, 4.01, 35.5], [-4.8, 5.01, 33.29], [-7.8, 6.01, 33.29], [-7.8, 6.01, 31.08], [-5.74, 7.02, 31.08], [-6.86, 4.01, 31.08], [-4.79, 5.06, 29.11], [-7.6, 5.66, 28.85], [-7.83, 6.03, 26.71], [-5.68, 6.66, 26.65], [-7.19, 3.59, 25.86], [-2.91, 1.0, 46.29], [-5.92, 2.0, 46.54], [-5.92, 2.0, 44.35], [-3.86, 3.0, 44.31], [-8.75, 8.01, 44.31], [-2.92, 0.99, 42.09], [-5.92, 2.0, 42.13], [-5.92, 2.0, 39.93], [-3.86, 3.0, 39.93], [-8.74, 8.02, 39.93], [-2.92, 1.0, 37.71], [-5.92, 2.0, 37.71], [-5.92, 2.0, 35.5], [-3.86, 3.0, 35.5], [-8.74, 8.02, 35.5], [-2.92, 1.0, 33.29], [-5.92, 2.0, 33.29], [-5.92, 2.0, 31.08], [-3.86, 3.0, 31.08], [-8.74, 8.02, 31.08], [-2.81, 1.04, 29.07], [-5.83, 2.4, 28.82], [-6.09, 1.75, 26.75], [-3.1, 2.85, 25.33], [-4.78, 0.03, 27.45]], "relaxed_positions_A": [[-3.05, 3.15, 7.22], [-11.77, 4.47, 7.37], [-4.13, 3.24, 7.74], [-1.7, 2.14, 8.11], [-10.31, 3.35, 8.28], [-11.87, 6.06, 8.57], [-10.49, 7.34, 8.93], [-12.94, 6.22, 9.13], [-10.41, 4.95, 9.47], [-3.89, 6.39, 9.71], [-1.72, 1.08, 9.85], [-10.35, 2.51, 10.12], [-2.77, 1.26, 10.47], [-0.23, 0.03, 10.86], [-3.8, 1.43, 11.09], [-10.53, 4.14, 11.36], [-4.0, 5.58, 11.58], [-11.59, 4.34, 11.95], [-3.98, 3.11, 12.28], [-2.52, 4.53, 12.53], [-9.22, 7.26, 12.75], [-3.99, 0.65, 12.99], [-10.28, 7.44, 13.35], [-12.82, 6.2, 13.7], [-11.34, 7.61, 13.95], [-4.16, 2.32, 14.17], [-2.69, 3.73, 14.41], [-10.28, 2.5, 14.77], [-2.69, 1.26, 15.12], [-11.34, 2.67, 15.37], [-2.85, 5.41, 15.59], [-11.51, 6.81, 15.83], [-3.91, 5.58, 16.19], [-11.51, 4.34, 16.54], [-10.04, 5.75, 16.79], [-2.85, 0.46, 17.0], [-1.38, 1.87, 17.25], [-3.91, 0.64, 17.61], [-10.21, 7.42, 17.96], [-10.04, 0.81, 18.21], [-11.68, 3.55, 18.42], [-10.21, 4.95, 18.67], [-2.61, 3.72, 19.02], [-10.21, 2.48, 19.38], [-3.67, 3.89, 19.62], [-10.31, 6.62, 19.82], [-0.14, 0.02, 20.07], [-11.41, 6.8, 20.34], [-3.83, 5.58, 20.76], [-12.5, 6.97, 20.87], [-10.38, 1.7, 21.28], [-3.79, 3.1, 21.49], [-1.32, 1.87, 21.87], [-3.78, 0.6, 22.24], [-2.38, 2.03, 22.46], [-3.86, 4.77, 22.6], [-12.45, 6.04, 22.78], [-10.12, 4.83, 23.48], [-2.63, 3.66, 23.71], [-11.18, 4.88, 24.12], [-12.59, 7.73, 23.78], [-2.56, 1.31, 24.44], [-8.76, 7.92, 24.59], [-11.38, 6.69, 25.1], [-0.91, 0.37, 24.58], [-8.11, 3.15, 7.22], [-6.7, 4.47, 7.37], [-9.2, 3.24, 7.74], [-6.77, 2.14, 8.11], [-5.25, 3.35, 8.28], [-6.81, 6.06, 8.57], [-5.43, 7.34, 8.93], [-7.87, 6.22, 9.13], [-5.34, 4.95, 9.47], [-8.95, 6.39, 9.71], [-6.79, 1.08, 9.85], [-5.29, 2.51, 10.12], [-7.83, 1.26, 10.47], [-5.29, 0.03, 10.86], [-8.87, 1.43, 11.09], [-5.46, 4.14, 11.36], [-9.07, 5.58, 11.58], [-6.52, 4.34, 11.95], [-9.05, 3.11, 12.28], [-7.58, 4.53, 12.53], [-4.16, 7.26, 12.75], [-9.06, 0.65, 12.99], [-5.22, 7.44, 13.35], [-7.75, 6.2, 13.7], [-6.28, 7.61, 13.95], [-9.22, 2.32, 14.17], [-7.75, 3.73, 14.41], [-5.22, 2.5, 14.77], [-7.75, 1.26, 15.12], [-6.28, 2.67, 15.37], [-7.92, 5.41, 15.59], [-6.45, 6.81, 15.83], [-8.98, 5.58, 16.19], [-6.45, 4.34, 16.54], [-4.97, 5.75, 16.79], [-7.92, 0.46, 17.0], [-6.45, 1.87, 17.25], [-8.98, 0.64, 17.61], [-5.14, 7.42, 17.96], [-4.97, 0.81, 18.21], [-6.61, 3.55, 18.42], [-5.14, 4.95, 18.67], [-7.67, 3.72, 19.02], [-5.14, 2.48, 19.38], [-8.73, 3.89, 19.62], [-5.34, 6.63, 19.83], [-5.12, 0.01, 20.09], [-6.39, 6.8, 20.45], [-8.91, 5.56, 20.85], [-7.44, 6.97, 21.07], [-5.29, 1.68, 21.29], [-8.92, 3.16, 21.6], [-6.33, 1.94, 21.87], [-8.82, 0.64, 21.99], [-7.39, 2.17, 22.47], [-9.07, 4.8, 22.84], [-7.54, 6.13, 22.91], [-4.95, 4.98, 23.15], [-7.4, 3.8, 23.94], [-6.02, 5.18, 23.68], [-7.59, 7.67, 24.27], [-7.47, 1.0, 23.98], [-9.96, 0.05, 24.14], [-5.8, 6.82, 24.77], [-6.14, 0.13, 24.94], [-8.91, 2.99, 46.25], [-11.91, 4.0, 46.5], [-11.92, 3.99, 44.31], [-9.85, 4.99, 44.27], [-10.98, 1.99, 44.26], [-8.91, 2.99, 42.05], [-11.91, 4.0, 42.08], [-11.91, 4.0, 39.88], [-9.85, 5.0, 39.88], [-10.97, 1.99, 39.88], [-8.91, 2.99, 37.67], [-11.91, 4.0, 37.67], [-11.91, 4.0, 35.46], [-9.85, 5.0, 35.46], [-10.97, 1.99, 35.46], [-8.91, 2.99, 33.25], [-11.91, 4.0, 33.25], [-11.91, 4.0, 31.03], [-9.85, 5.0, 31.03], [-10.97, 1.99, 31.03], [-8.88, 3.06, 28.91], [-2.03, 4.1, 28.77], [-11.68, 4.02, 26.54], [-9.79, 5.08, 27.0], [-10.93, 2.03, 27.23], [-10.79, 7.0, 46.25], [-13.79, 8.01, 46.5], [-13.8, 8.0, 44.31], [-7.97, 0.98, 44.27], [-12.86, 6.0, 44.26], [-10.79, 7.0, 42.05], [-13.79, 8.01, 42.08], [-13.79, 8.01, 39.88], [-7.97, 0.99, 39.88], [-12.85, 6.0, 39.88], [-10.79, 7.01, 37.67], [-13.79, 8.01, 37.67], [-13.79, 8.01, 35.46], [-7.97, 0.99, 35.46], [-12.85, 6.0, 35.46], [-10.79, 7.01, 33.25], [-13.79, 8.01, 33.25], [-13.79, 8.01, 31.03], [-7.97, 0.99, 31.03], [-12.85, 6.0, 31.03], [-10.89, 6.87, 28.91], [-3.86, 7.7, 28.9], [-10.09, 0.01, 26.78], [-8.06, 0.93, 27.21], [-12.51, 6.17, 26.53], [-4.78, 5.0, 46.25], [-7.79, 6.01, 46.5], [-7.79, 6.0, 44.31], [-5.73, 7.0, 44.27], [-6.86, 3.99, 44.26], [-4.79, 4.99, 42.05], [-7.78, 6.01, 42.08], [-7.79, 6.0, 39.88], [-5.73, 7.01, 39.88], [-6.85, 4.0, 39.88], [-4.79, 5.0, 37.67], [-7.79, 6.0, 37.67], [-7.79, 6.0, 35.46], [-5.73, 7.01, 35.46], [-6.85, 4.0, 35.46], [-4.79, 5.0, 33.25], [-7.79, 6.0, 33.25], [-7.79, 6.0, 31.03], [-5.73, 7.01, 31.03], [-6.85, 4.0, 31.03], [-4.78, 5.05, 29.02], [-7.57, 5.66, 28.82], [-7.83, 6.02, 26.69], [-5.67, 6.67, 26.66], [-7.22, 3.58, 25.88], [-2.9, 0.99, 46.25], [-5.91, 1.99, 46.5], [-5.91, 1.99, 44.31], [-3.85, 2.99, 44.27], [-8.74, 8.0, 44.26], [-2.91, 0.98, 42.05], [-5.9, 1.99, 42.08], [-5.91, 1.99, 39.88], [-3.85, 2.99, 39.88], [-8.73, 8.01, 39.88], [-2.91, 0.99, 37.67], [-5.91, 1.99, 37.67], [-5.91, 1.99, 35.46], [-3.85, 2.99, 35.46], [-8.73, 8.01, 35.46], [-2.91, 0.99, 33.25], [-5.91, 1.99, 33.25], [-5.91, 1.99, 31.03], [-3.85, 2.99, 31.03], [-8.73, 8.01, 31.03], [-2.81, 1.04, 29.0], [-5.82, 2.4, 28.8], [-6.1, 1.74, 26.73], [-3.09, 2.85, 25.34], [-4.81, 0.01, 27.45]], "largest_force_eV_per_A": 0.076}, "notes_on_the_results": {"warnings": ["The joined cell has rearranged, moving an atom of F in RbCaF₃ by 1.5 Å, and another search could end elsewhere.", "The crystals have begun to react or mix, and the values include that. These atoms have lost at least half of their shortest bonds to their own crystal, and are bonded to the other: 1 F of RbCaF₃ (from Ca to Li)."]}, "run_times": ["structure search with the learned potential PET-MAD and D3 (230 atoms): 1,271 s on 16 vCPUs (AMD EPYC).", "r²SCAN+rVV10 potentials and edges of a bulk crystal in our DFT code, 2 runs (5 atoms): 3 s each on 16 vCPUs (AMD EPYC).", "HSE06 band edges of a bulk crystal in our DFT code, 2 runs (5 atoms): 5 to 7 s each on 16 vCPUs (AMD EPYC, Intel Xeon).", "r²SCAN+rVV10 relaxation of a slab in our DFT code, 5 runs (100 to 230 atoms): 68 to 467 s each on 16 vCPUs (AMD EPYC, Intel Xeon).", "r²SCAN+rVV10 single point of a slab in our DFT code, 5 runs (100 to 230 atoms): 33 to 310 s each on 16 vCPUs (AMD EPYC)."]}